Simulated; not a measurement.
{"property": "nucleation of a metal on a surface: a small cluster, flat against heaped", "metal": "Re", "atoms": 4, "substrate": "graphene", "series": ["Re clusters on graphene, by the number of atoms", "Clusters of 4 atoms on graphene, by the metal", "Clusters of 4 Re atoms, by the substrate"], "slab": "It's one free-standing layer. Its cell has 50 atoms.", "method": "Plane-wave PAW DFT, with a dipole correction, a 4×4 k-mesh and 0.05 eV of Gaussian smearing, from which the energies are extrapolated to none. r²SCAN+rVV10 (cutoff 450 eV) chose the structures. PBEsol (420 eV) and rev-vdW-DF2 (420 eV) relaxed those again wherever they give a value, with no wider search. Each of these has its own lattice constant. In the DFT code each final energy had a search for lower electronic states with collinear spins, which doesn't try every magnetic order. There is no spin–orbit, zero-point or thermal term, and no vibrations were calculated. The free atom is in each method's lowest state, which needn't be the real atom's.", "search": "The learned potentials PET-MAD-S v1.6.0 and PET-OMat-S v1.0.0 (with D3) and a third one relaxed 450 random, grown and altered starts, and any that split or came within 4.3 Å of its periodic image was dropped. r²SCAN+rVV10 at 450 eV on a 2×2 k-mesh shifted off Γ began to relax 16 of their low structures, and went on with 5, of which 4 had the full settings. A potential also chose some of the relaxations' steps, but every structure here ends on DFT's own forces (at most 0.06 eV/Å, or 0.08 in the other relaxed methods). In PBEsol the lone adatom is a lower one, at another site or spin than the one that is printed, from a separate search for its diffusion in the same cell. The clusters had no such search, so that is left out of the agreement on the binding's sign.", "definitions": "A cluster is heaped if an atom sits on top of others, or stands over 1.2 Å above one and clearly further from the slab, so an upright one counts. Any other is called flat, and can be tilted, puckered or even three-dimensional. Either may be a saddle. One under which a bond of the slab has parted counts apart, as reacted. Reactions, alloying and defects weren't searched for. But for their difference, the energies are of the lower of flat and heaped, and a positive binding is a gain.", "known_errors": "This method missed our own marks against measurements. In r²SCAN+rVV10, dimers' binding on metals had a median error of 47% (0.09 eV; always guessing the measured median gives 34%), too strong in 6 of 14, with the right sign in 10 of 11 changes over 0.1 eV. Lone atoms' binding, nearly all on metals, had a median error of 26% (0.53 eV; always guessing the measured median gives 15%), too strong in 21 of 26, with the right sign in 48 of 62 changes over 0.1 eV. Whether the flat cluster of six is the lower gave the observed wetting in 50 of 59 pairs, and wrongly said 'wets' in 9 and 'does not wet' in 0, while guessing that metals alone are wetted gets 50. No nitride, silica or passivated face was among these. A search of twice the effort from another seed, on 25 random pairs of this sort, ended over 0.1 eV lower for 8 of 129 structures and as much higher for 1 (by at most 1.2 eV, or 11% of that one's binding against free atoms). It found 6 forms that the first hadn't, and missed 3. With a denser mesh (and a metal one layer thicker) or a wider sheet, the binding per atom of 12 clusters of four against free atoms moved by at most 0.09 eV (2%). Heaped less flat moved by at most 0.11 eV (10% of its mean size), but for one case whose new search missed the lowest heap, by 2.0 eV.", "energies_eV": {"heaped less flat, for the whole cluster (positive if flat is lower)": {"r²SCAN+rVV10": -0.64, "PBEsol": -0.89, "rev-vdW-DF2": -0.42}, "binding per atom, against lone adatoms": {"r²SCAN+rVV10": 3.35, "PBEsol": 3.8, "rev-vdW-DF2": 3.74}, "binding of the last atom, against a lone adatom": {"r²SCAN+rVV10": 4.85, "PBEsol": 5.42, "rev-vdW-DF2": 5.25}, "energy per atom over the bulk metal": {"r²SCAN+rVV10": 4.39, "PBEsol": 4.22, "rev-vdW-DF2": 4.14}, "binding per atom, against free atoms": {"r²SCAN+rVV10": 3.57, "PBEsol": 4.56, "rev-vdW-DF2": 3.94}, "binding against two clusters, of 2 and 2 atoms": {"r²SCAN+rVV10": 4.19, "PBEsol": 4.84, "rev-vdW-DF2": 4.17}}, "agreement_on_the_sign": {"heaped less flat, for the whole cluster (positive if flat is lower)": "all 3 methods agree", "binding per atom, against lone adatoms": "all 2 methods agree"}, "structures_in_r²SCAN+rVV10": {"surface_cell_ang": [[12.27, 0.0], [6.14, 10.63]], "flat": {"shape": "planar", "raised_atoms": 0, "distances_between_neighbours_ang": [2.27, 2.27, 2.29, 2.29, 3.22, 3.22], "each_atom's_nearest_in_the_slab_ang": ["C 2.23", "C 2.23", "C 2.23", "C 2.23"], "heights_over_the_clean_slab's_highest_atom_but_H_ang": [2.26, 2.26, 2.26, 2.26], "largest_move_of_a_slab_atom_but_H_ang": 0.21, "bader_charge_e": 1.05, "atoms'_Hirshfeld_moments_muB": [0.8, -0.8, 0.8, -0.8], "moment_of_the_cell_muB": 0.0, "work_function_eV": 4.27, "binding_within_the_cluster_lifted_off_and_frozen_eV": 11.75, "binding_of_that_frozen_cluster_to_the_slab_eV": 1.89, "distance_to_its_periodic_image_ang": 9.2, "atoms_from_its_middle_ang": ["Re 0.41 1.56 0.00", "Re 1.56 -0.42 0.00", "Re -0.41 -1.56 0.00", "Re -1.56 0.42 0.00"], "nearest_slab_atoms_ang": ["C -1.83 0.37 -2.22", "C 1.83 -0.37 -2.21", "C -0.60 -1.77 -2.22", "C 0.60 1.77 -2.22", "C -0.63 2.51 -2.31", "C -1.85 1.80 -2.31", "C 0.64 -2.51 -2.31", "C 1.85 -1.81 -2.31", "C -0.60 -0.35 -2.47", "C 0.60 0.35 -2.47", "C -3.08 -0.36 -2.21", "C 3.09 0.36 -2.21", "C 1.85 2.49 -2.21", "C -1.85 -2.50 -2.21"]}, "heaped": {"shape": "three-dimensional", "raised_atoms": 1, "distances_between_neighbours_ang": [2.35, 2.35, 2.35, 2.66, 2.66, 2.66], "each_atom's_nearest_in_the_slab_ang": ["C 2.22, C 2.22, C 2.35, C 2.35", "C 2.22, C 2.22, C 2.35, C 2.35", "C 4.12", "C 2.22, C 2.22, C 2.35, C 2.35"], "heights_over_the_clean_slab's_highest_atom_but_H_ang": [1.51, 1.51, 3.29, 1.51], "largest_move_of_a_slab_atom_but_H_ang": 0.58, "bader_charge_e": 1.43, "atoms'_Hirshfeld_moments_muB": [0.8, 0.8, -0.2, 0.8], "moment_of_the_cell_muB": 2.1, "work_function_eV": 3.78, "binding_within_the_cluster_lifted_off_and_frozen_eV": 10.39, "binding_of_that_frozen_cluster_to_the_slab_eV": 3.9, "distance_to_its_periodic_image_ang": 10.1, "atoms_from_its_middle_ang": ["Re 1.54 0.00 -0.44", "Re -0.77 -1.33 -0.45", "Re 0.00 0.00 1.33", "Re -0.77 1.33 -0.44"], "nearest_slab_atoms_ang": ["C -1.25 -0.73 -2.53", "C 1.26 -0.71 -2.53", "C -0.01 -1.44 -2.53", "C 1.26 0.72 -2.53", "C -1.25 0.73 -2.53", "C -0.01 1.45 -2.53", "C -2.45 -1.40 -2.08", "C 0.01 -2.82 -2.08", "C 2.44 -1.42 -2.08", "C -2.45 1.40 -2.08", "C 0.01 2.83 -2.08", "C 2.44 1.43 -2.08", "C -1.22 -3.54 -1.91", "C -2.45 -2.83 -1.91", "C 3.68 -0.71 -1.91", "C -2.45 2.83 -1.91", "C -1.22 3.54 -1.91", "C 3.68 0.71 -1.91", "C 1.24 -3.55 -1.97", "C -3.70 -0.70 -1.97", "C 2.46 -2.85 -1.97", "C -3.70 0.70 -1.97", "C 1.24 3.56 -1.97", "C 2.46 2.86 -1.97"]}}, "lone_adatom": {"binding_against_the_free_atom_eV": {"r²SCAN+rVV10": 0.22, "PBEsol": 0.76, "rev-vdW-DF2": 0.2}, "in_r²SCAN+rVV10": {"each_atom's_nearest_in_the_slab_ang": ["C 3.59"], "heights_over_the_clean_slab's_highest_atom_but_H_ang": [3.29], "largest_move_of_a_slab_atom_but_H_ang": 0.02, "bader_charge_e": 0.03, "atoms'_Hirshfeld_moments_muB": [4.9], "moment_of_the_cell_muB": 5.0, "work_function_eV": 4.39}}, "free_atom's_unpaired_electrons": {"r²SCAN+rVV10": 5.0, "PBEsol": 5.0, "rev-vdW-DF2": 5.0}, "bulk_metal_cohesive_energy_eV": {"r²SCAN+rVV10": 7.96, "PBEsol": 8.79, "rev-vdW-DF2": 8.08}, "clean_slab_in_r²SCAN+rVV10": {"work_function_eV": 4.27}, "other_runs": "Those of the lone adatom, the clean slab and the other references are in this pair's record of two atoms, and each smaller cluster's in its own.", "run_times": ["relaxations with a learned potential, and not DFT, 5 runs (54 atoms): 1 to 14 s each on one shared H100.", "search for a cluster's structures on the learned potential PET-MAD-S v1.6.0 (54 atoms): 340 s on 8 vCPUs (AMD EPYC).", "search for a cluster's structures on the learned potential PET-OMat-S v1.0.0 (54 atoms): 241 s on 8 vCPUs (Intel Xeon).", "r²SCAN+rVV10 points of a first look at a cluster, in the DFT code, 8 runs (54 atoms): 202 to 579 s each on 8 vCPUs (AMD EPYC 9755, Intel Xeon).", "r²SCAN+rVV10 points of a first look at a cluster (first steps chosen on PET-OMat-S v1.0.0, corrected to them), in the DFT code, 4 runs (54 atoms): 211 to 368 s each on 8 vCPUs (AMD EPYC 9755, Intel Xeon).", "r²SCAN+rVV10 points of a first look at a cluster (first steps chosen on PET-MAD-S v1.6.0, corrected to them), in the DFT code, 4 runs (54 atoms): 224 to 316 s each on 8 vCPUs (AMD EPYC 9755).", "r²SCAN+rVV10 points that relax a cluster (first steps chosen on PET-MAD-S v1.6.0, corrected to them), in the DFT code, 3 runs (54 atoms): 238 to 277 s each on 8 vCPUs (AMD EPYC 9755, Intel Xeon).", "r²SCAN+rVV10 points that relax a cluster (first steps chosen on PET-OMat-S v1.0.0, corrected to them), in the DFT code (54 atoms): 268 s on 8 vCPUs (AMD EPYC 9755).", "r²SCAN+rVV10 points that relax a cluster, in the DFT code (54 atoms): 500 s on 8 vCPUs (AMD EPYC 9755).", "r²SCAN+rVV10 points that relax a cluster, with the search for lower states (first steps chosen on PET-MAD-S v1.6.0, corrected to them), in the DFT code, 2 runs (54 atoms): 730 to 810 s each on 16 vCPUs (AMD EPYC 9755, Intel Xeon Platinum 8488C).", "r²SCAN+rVV10 points that relax a cluster, with the search for lower states (first steps chosen on PET-OMat-S v1.0.0, corrected to them), in the DFT code (54 atoms): 1,092 s on 16 vCPUs (Intel Xeon).", "r²SCAN+rVV10 points that relax a cluster, with the search for lower states, in the DFT code (54 atoms): 293 s on 16 vCPUs (Intel Xeon).", "PBEsol points that relax a cluster, with the search for lower states (first steps chosen on PET-OMat-S v1.0.0, corrected to them), in the DFT code (54 atoms): 344 s on 16 vCPUs (Intel Xeon).", "rev-vdW-DF2 points that relax a cluster, with the search for lower states (first steps chosen on PET-OMat-S v1.0.0, corrected to them), in the DFT code (54 atoms): 260 s on 16 vCPUs (Intel Xeon).", "r²SCAN+rVV10 single points of a cluster lifted off its slab, with the search for lower states, in the DFT code, 2 runs (4 atoms): 214 to 418 s each on 8 vCPUs (Intel Xeon).", "PBEsol points that relax a cluster, with the search for lower states (first steps chosen on PET-MAD-S v1.6.0, corrected to them), in the DFT code (54 atoms): 187 s on 16 vCPUs (Intel Xeon).", "rev-vdW-DF2 points that relax a cluster, with the search for lower states (first steps chosen on PET-MAD-S v1.6.0, corrected to them), in the DFT code (54 atoms): 224 s on 16 vCPUs (Intel Xeon Platinum 8375C)."]}